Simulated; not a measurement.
{"series": "Clusters of 4 Zn atoms", "what_changes": "the substrate", "about": "These values are gathered from the members' own records, and the series may have further members that aren't given here. A pair of members is compared in the methods that have both. The methods disagree on it if two put it in opposite orders, each by more than any stated margin, and it's otherwise too close to tell if one is within that margin. Signs are counted likewise. A percentage is null where the mean size is within the margin. Agreement between methods doesn't show that they're right.", "quantities": [{"quantity": "heaped less flat, for the whole cluster (positive if flat is lower), in eV", "methods_and_checks": ["Slab DFT in our DFT code, on the lowest flat and heaped clusters that a search with learned potentials and DFT found. Each semilocal method relaxed those, and any hybrid's or VASP's values are single points. A positive binding is a gain. One that breaks or much stretches a bond of the slab counts as reacted, and is used only where no other was found, or where most clusters react. A cluster is heaped if an atom sits on top of others, or stands over 1.2 Å above one and clearly further from the slab, so an upright one counts. Any other is called flat, and can be tilted, puckered or even three-dimensional. Either may be a saddle. This method missed our own marks against measurements. In r²SCAN+rVV10, dimers' binding on metals had a median error of 47% (0.09 eV; always guessing the measured median gives 34%), too strong in 6 of 14, with the right sign in 10 of 11 changes over 0.1 eV. Lone atoms' binding, nearly all on metals, had a median error of 26% (0.53 eV; always guessing the measured median gives 15%), too strong in 21 of 26, with the right sign in 48 of 62 changes over 0.1 eV. Whether the flat cluster of six is the lower gave the observed wetting in 50 of 59 pairs, and wrongly said 'wets' in 9 and 'does not wet' in 0, while guessing that metals alone are wetted gets 50. No nitride, silica or passivated face was among these. The search can miss a form's lowest cluster, and the slab, its mesh or a sheet's cell can be too small. A search of twice the effort from another seed, on 25 random pairs whose surface mostly stays intact, ended over 0.1 eV lower for 8 of 129 structures and as much higher for 1 (by at most 1.2 eV, or 11% of that one's binding against free atoms). It found 6 forms that the first hadn't, and missed 3. With a denser mesh (and a metal one layer thicker) or a wider sheet, the binding per atom of 12 clusters of four against free atoms moved by at most 0.09 eV (2%). Heaped less flat moved by at most 0.11 eV (10% of its mean size), but for one case whose new search missed the lowest heap, by 2.0 eV."], "members": [{"member": "4H-SiC(0001), with one H on each top Si atom", "note": "Its own record lists doubts.", "r²SCAN+rVV10": -0.47, "PBEsol": -0.49, "rev-vdW-DF2": -0.25, "HSE06+D3(BJ)": -0.17}, {"member": "Ag(111)", "r²SCAN+rVV10": 0.39, "RPBE": 0.14, "PBEsol": 0.34}, {"member": "Co(0001)", "note": "Its own record lists doubts.", "RPBE": 0.46}, {"member": "Cu(100)", "note": "Its own record lists doubts.", "r²SCAN+rVV10": 1.2, "RPBE": 0.68, "PBEsol": 1.13}, {"member": "Cu(111)", "note": "Its own record lists doubts.", "r²SCAN+rVV10": 0.35, "RPBE": 0.12, "PBEsol": 0.36}, {"member": "Ir(111)", "note": "Its own record lists doubts.", "r²SCAN+rVV10": 1.11, "RPBE": 0.74, "PBEsol": 0.99}, {"member": "Mo(110)", "r²SCAN+rVV10": 1.18, "RPBE": 0.83, "PBEsol": 1.1}, {"member": "Mo(110), with half a layer of O in threefold hollows (2×1)", "note": "Its flat form's atoms differ in height by 0.9 Å, so that form isn't a level layer. A reacted structure lies 0.6 eV lower in r²SCAN+rVV10. Its own record lists doubts.", "r²SCAN+rVV10": 0.18, "RPBE": 0.1, "PBEsol": 0.29}, {"member": "Rh(111)", "note": "Its own record lists doubts.", "PBEsol": 1.13, "r²SCAN+rVV10": 1.22, "RPBE": 0.86}, {"member": "Ru(0001)", "note": "Its own record lists doubts.", "r²SCAN+rVV10": 1.06, "RPBE": 0.75, "PBEsol": 0.98}, {"member": "Ru(0001), with a full layer of H in fcc hollows", "note": "Its own record lists doubts.", "r²SCAN+rVV10": 0.38, "RPBE": 0.03, "PBEsol": 0.46}, {"member": "Si(100)-(2×1), with one H on each dimer atom", "note": "Its own record lists doubts.", "r²SCAN+rVV10": -0.07, "PBEsol": 0.12, "HSE06+D3(BJ)": -0.03}, {"member": "Si(111), with one CH₃ on each top Si atom", "note": "A cluster on top may be only metastable, and bindings can't be compared between metals here.", "r²SCAN+rVV10": -0.54, "PBEsol": -0.62, "rev-vdW-DF2": -0.3, "HSE06+D3(BJ)": -0.32}, {"member": "Si(111), with one H on each top Si atom", "note": "Its own record lists doubts.", "r²SCAN+rVV10": -0.36, "PBEsol": -0.32, "rev-vdW-DF2": -0.18, "HSE06+D3(BJ)": -0.07}, {"member": "Ta(110)", "r²SCAN+rVV10": 1.07, "RPBE": 0.76, "PBEsol": 0.92}, {"member": "Ti(0001)", "note": "Its own record lists doubts.", "PBEsol": 1.05, "RPBE": 0.87}, {"member": "TiN(111), with a full layer of F in the places of the next N", "r²SCAN+rVV10": -0.6, "RPBE": -0.32, "PBEsol": -0.7}, {"member": "TiN(111), with a full layer of NH in the places of the next N", "note": "Its own record lists doubts.", "r²SCAN+rVV10": -0.71, "PBEsol": -0.77}, {"member": "TiN(111), with a full layer of O in the places of the next N", "note": "Its own record lists doubts.", "r²SCAN+rVV10": 0.76, "RPBE": 0.51, "PBEsol": 0.57}, {"member": "W(110)", "r²SCAN+rVV10": 1.26, "RPBE": 0.82, "PBEsol": 1.14}, {"member": "W(110), with half a layer of O in threefold hollows (2×1)", "note": "Its flat form's atoms differ in height by 1.0 Å, so that form isn't a level layer. Its own record lists doubts.", "r²SCAN+rVV10": 0.28, "PBEsol": 0.34}, {"member": "a free monolayer of MoS₂, with one top S in 16 missing", "note": "Its flat form's atoms differ in height by 1.8 Å, so that form isn't a level layer. Its own record lists doubts.", "r²SCAN+rVV10": -0.28, "PBEsol": -0.12, "HSE06+D3(BJ)": -0.18}, {"member": "bare AlN(10-10)", "r²SCAN+rVV10": 0.45, "PBEsol": 0.32, "HSE06+D3(BJ)": 0.38}, {"member": "bare GaAs(110)", "note": "Its flat form's atoms differ in height by 1.4 Å, so that form isn't a level layer. Its own record lists doubts.", "r²SCAN+rVV10": 0.37, "PBEsol": 0.24, "HSE06+D3(BJ)": 0.15}, {"member": "bare GaN(10-10)", "r²SCAN+rVV10": 0.9, "PBEsol": 0.77, "rev-vdW-DF2": 0.59, "HSE06+D3(BJ)": 0.93}, {"member": "bare Ge(100), with buckled dimers (p(2×2))", "note": "Its own record lists doubts.", "r²SCAN+rVV10": 0.67, "PBEsol": 0.58, "rev-vdW-DF2": 0.58, "HSE06+D3(BJ)": 0.72}, {"member": "bare InP(110)", "note": "Its flat form's atoms differ in height by 1.2 Å, so that form isn't a level layer. Its own record lists doubts.", "r²SCAN+rVV10": 0.65, "PBEsol": 0.6, "rev-vdW-DF2": 0.53, "HSE06+D3(BJ)": 0.68}, {"member": "bare MgO(100)", "PBEsol": -0.47, "rev-vdW-DF2": -0.25, "HSE06+D3(BJ)": -0.3}, {"member": "bare NiAl(110)", "note": "Its own record lists doubts.", "r²SCAN+rVV10": 0.58, "RPBE": 0.28}, {"member": "bare RuAl(110)", "note": "Its own record lists doubts.", "PBEsol": 1.04, "r²SCAN+rVV10": 1.13, "RPBE": 0.6}, {"member": "bare RuO₂(110)", "note": "Its own record lists doubts.", "PBEsol": 1.2, "r²SCAN+rVV10": 1.6, "RPBE": 0.61}, {"member": "bare Si(100), with buckled dimers (p(2×2))", "note": "Its own record lists doubts.", "r²SCAN+rVV10": 0.77, "PBEsol": 0.47, "rev-vdW-DF2": 0.28, "HSE06+D3(BJ)": 0.82}, {"member": "bare TaC(100)", "r²SCAN+rVV10": 0.96, "RPBE": 0.31, "PBEsol": 0.89}, {"member": "bare TiC(100)", "r²SCAN+rVV10": 0.53, "RPBE": 0.39, "PBEsol": 0.65}, {"member": "bare TiN(100)", "note": "Its own record lists doubts.", "r²SCAN+rVV10": 0.49, "RPBE": -0.27, "PBEsol": 0.35}, {"member": "bare TiN(111), ending in Ti", "note": "Its own record lists doubts.", "PBEsol": 1.02, "r²SCAN+rVV10": 1.02, "RPBE": 0.78}, {"member": "bare ZrN(100)", "note": "Its own record lists doubts.", "r²SCAN+rVV10": 0.52, "RPBE": -0.07, "PBEsol": 0.32}, {"member": "bare cubic TaN(100), distorted", "note": "Its own record lists doubts.", "PBEsol": 0.49, "r²SCAN+rVV10": 0.38, "RPBE": 0.49}, {"member": "bare monoclinic HfO₂(-111)", "r²SCAN+rVV10": 0.01, "PBEsol": -0.07, "rev-vdW-DF2": 0.0, "HSE06+D3(BJ)": 0.0}, {"member": "bare rutile TiO₂(110)", "note": "Its flat form's atoms differ in height by 0.8 Å, so that form isn't a level layer. Its own record lists doubts.", "r²SCAN+rVV10": 0.63, "PBEsol": 0.47, "rev-vdW-DF2": 0.33, "HSE06+D3(BJ)": 0.51}, {"member": "bare tetragonal W₂N(001), of the β-Mo₂N type", "note": "Its own record lists doubts.", "PBEsol": 1.65, "r²SCAN+rVV10": 1.77, "RPBE": 1.08}, {"member": "bare wurtzite ZnO(10-10)", "note": "Its flat form's atoms differ in height by 1.0 Å, so that form isn't a level layer.", "r²SCAN+rVV10": -0.3, "PBEsol": -0.49, "HSE06+D3(BJ)": -0.12}, {"member": "bare α-Al₂O₃(0001)", "note": "Its flat form's atoms differ in height by 1.2 Å, so that form isn't a level layer. Its own record lists doubts.", "r²SCAN+rVV10": -0.07, "PBEsol": -0.16, "rev-vdW-DF2": -0.23, "HSE06+D3(BJ)": -0.16}, {"member": "bare β-Si₃N₄(0001)", "note": "In PBEsol and rev-vdW-DF2 a structure is from another search. Its own record lists doubts.", "r²SCAN+rVV10": 0.43, "PBEsol": 0.41, "rev-vdW-DF2": 0.18, "HSE06+D3(BJ)": 0.31}, {"member": "bare θ-TaN(0001), ending in Ta", "note": "Its own record lists doubts.", "PBEsol": 1.21, "r²SCAN+rVV10": 1.29, "RPBE": 0.92}, {"member": "graphene", "r²SCAN+rVV10": -0.56, "PBEsol": -0.68, "rev-vdW-DF2": -0.31}, {"member": "hydroxylated monoclinic HfO₂(-111), with 2.3 terminal OH and 2.3 bridging OH per nm²", "r²SCAN+rVV10": -0.14, "PBEsol": -0.36, "rev-vdW-DF2": -0.1, "HSE06+D3(BJ)": -0.17}, {"member": "hydroxylated α-Al₂O₃(0001), with 15.3 bridging OH per nm²", "note": "Its flat form's atoms differ in height by 0.9 Å, so that form isn't a level layer. Its own record lists doubts.", "r²SCAN+rVV10": -0.6, "PBEsol": -0.69, "rev-vdW-DF2": -0.31}, {"member": "monolayer 1T-HfS₂", "note": "Its own record lists doubts.", "r²SCAN+rVV10": 0.49, "PBEsol": 0.35, "rev-vdW-DF2": 0.33, "HSE06+D3(BJ)": 0.48}, {"member": "monolayer 1T-PtSe₂", "note": "Its flat form's atoms differ in height by 1.2 Å, so that form isn't a level layer. Its own record lists doubts.", "r²SCAN+rVV10": 0.08, "PBEsol": 0.2, "rev-vdW-DF2": 0.15, "HSE06+D3(BJ)": 0.13}, {"member": "monolayer 1T-SnS₂", "note": "Its flat form's atoms differ in height by 1.0 Å, so that form isn't a level layer. Its own record lists doubts.", "r²SCAN+rVV10": 0.19, "PBEsol": 0.18, "rev-vdW-DF2": 0.15, "HSE06+D3(BJ)": 0.49}, {"member": "monolayer MoSe₂", "r²SCAN+rVV10": -0.13, "PBEsol": -0.13, "rev-vdW-DF2": -0.04, "HSE06+D3(BJ)": 0.12}, {"member": "monolayer MoS₂", "r²SCAN+rVV10": -0.09, "PBEsol": -0.11, "rev-vdW-DF2": -0.03, "HSE06+D3(BJ)": 0.06}, {"member": "monolayer MoTe₂", "r²SCAN+rVV10": -0.03, "PBEsol": 0.01, "rev-vdW-DF2": 0.05, "HSE06+D3(BJ)": 0.24}, {"member": "monolayer WSe₂", "r²SCAN+rVV10": -0.21, "rev-vdW-DF2": -0.11, "HSE06+D3(BJ)": 0.0}, {"member": "monolayer WS₂", "note": "Its own record lists doubts.", "PBEsol": -0.23, "rev-vdW-DF2": -0.1, "HSE06+D3(BJ)": 0.0}, {"member": "monolayer h-BN", "r²SCAN+rVV10": -0.55, "PBEsol": -0.66, "rev-vdW-DF2": -0.3, "HSE06+D3(BJ)": -0.32}, {"member": "α-cristobalite SiO₂(101) with 4.9 F per nm²", "note": "Its flat form's atoms differ in height by 1.6 Å, so that form isn't a level layer.", "r²SCAN+rVV10": -0.58, "PBEsol": -0.71, "rev-vdW-DF2": -0.33, "HSE06+D3(BJ)": -0.34}, {"member": "α-cristobalite SiO₂(101) with 4.9 single silanols per nm²", "note": "Its flat form's atoms differ in height by 1.2 Å, so that form isn't a level layer.", "r²SCAN+rVV10": -0.61, "PBEsol": -0.76, "rev-vdW-DF2": -0.28, "HSE06+D3(BJ)": -0.29}, {"member": "β-Si₃N₄(10-10) with 4.5 NH₂ and 4.5 NH per nm²", "note": "Its own record lists doubts.", "r²SCAN+rVV10": -0.66, "PBEsol": -0.75, "HSE06+D3(BJ)": -0.37}, {"member": "θ-TaN(0001), with a full layer of NH in the places of the next N", "note": "Its own record lists doubts.", "PBEsol": -0.64, "r²SCAN+rVV10": -0.82}]}, {"quantity": "binding per atom, against lone adatoms, in eV", "methods_and_checks": ["Slab DFT in our DFT code, on the lowest flat and heaped clusters that a search with learned potentials and DFT found. Each semilocal method relaxed those, and any hybrid's or VASP's values are single points. A positive binding is a gain. One that breaks or much stretches a bond of the slab counts as reacted, and is used only where no other was found, or where most clusters react. A cluster is heaped if an atom sits on top of others, or stands over 1.2 Å above one and clearly further from the slab, so an upright one counts. Any other is called flat, and can be tilted, puckered or even three-dimensional. Either may be a saddle. This method missed our own marks against measurements. In r²SCAN+rVV10, dimers' binding on metals had a median error of 47% (0.09 eV; always guessing the measured median gives 34%), too strong in 6 of 14, with the right sign in 10 of 11 changes over 0.1 eV. Lone atoms' binding, nearly all on metals, had a median error of 26% (0.53 eV; always guessing the measured median gives 15%), too strong in 21 of 26, with the right sign in 48 of 62 changes over 0.1 eV. Whether the flat cluster of six is the lower gave the observed wetting in 50 of 59 pairs, and wrongly said 'wets' in 9 and 'does not wet' in 0, while guessing that metals alone are wetted gets 50. No nitride, silica or passivated face was among these. The search can miss a form's lowest cluster, and the slab, its mesh or a sheet's cell can be too small. A search of twice the effort from another seed, on 25 random pairs whose surface mostly stays intact, ended over 0.1 eV lower for 8 of 129 structures and as much higher for 1 (by at most 1.2 eV, or 11% of that one's binding against free atoms). It found 6 forms that the first hadn't, and missed 3. With a denser mesh (and a metal one layer thicker) or a wider sheet, the binding per atom of 12 clusters of four against free atoms moved by at most 0.09 eV (2%). Heaped less flat moved by at most 0.11 eV (10% of its mean size), but for one case whose new search missed the lowest heap, by 2.0 eV."], "members": [{"member": "4H-SiC(0001), with one H on each top Si atom", "note": "Its own record lists doubts.", "r²SCAN+rVV10": 0.35, "PBEsol": 0.38, "rev-vdW-DF2": 0.15, "HSE06+D3(BJ)": 0.13}, {"member": "Ag(111)", "r²SCAN+rVV10": 0.21, "RPBE": 0.13, "PBEsol": 0.14}, {"member": "Al(111)", "r²SCAN+rVV10": 0.36, "RPBE": 0.19, "PBEsol": 0.33}, {"member": "Co(0001)", "note": "Its own record lists doubts.", "RPBE": 0.07, "r²SCAN+rVV10": 0.06}, {"member": "Cu(100)", "note": "Its own record lists doubts.", "r²SCAN+rVV10": 0.12, "RPBE": 0.06, "PBEsol": 0.11}, {"member": "Cu(111)", "note": "Its own record lists doubts.", "r²SCAN+rVV10": 0.06, "RPBE": -0.01, "PBEsol": 0.07}, {"member": "Ir(111)", "note": "Its own record lists doubts.", "r²SCAN+rVV10": 0.12, "RPBE": 0.05, "PBEsol": 0.1}, {"member": "Mo(110)", "r²SCAN+rVV10": 0.2, "RPBE": 0.1, "PBEsol": 0.19}, {"member": "Mo(110), with half a layer of O in threefold hollows (2×1)", "note": "Its flat form's atoms differ in height by 0.9 Å, so that form isn't a level layer. A reacted structure lies 0.6 eV lower in r²SCAN+rVV10. Its own record lists doubts.", "r²SCAN+rVV10": 0.2, "RPBE": 0.11, "PBEsol": 0.15}, {"member": "Rh(111)", "note": "Its own record lists doubts.", "PBEsol": 0.11, "r²SCAN+rVV10": 0.12, "RPBE": 0.06}, {"member": "Ru(0001)", "note": "Its own record lists doubts.", "r²SCAN+rVV10": 0.07, "RPBE": 0.01, "PBEsol": 0.06}, {"member": "Ru(0001), with a full layer of H in fcc hollows", "note": "Its own record lists doubts.", "r²SCAN+rVV10": 0.51, "PBEsol": 0.47}, {"member": "Ru(0001), with a quarter layer of O in hcp hollows (2×2)", "note": "A reacted structure lies 0.9 eV lower in r²SCAN+rVV10. Its own record lists doubts.", "RPBE": 0.11, "PBEsol": 0.18}, {"member": "Si(100)-(2×1), with one H on each dimer atom", "note": "Its own record lists doubts.", "r²SCAN+rVV10": 0.2, "rev-vdW-DF2": 0.08, "HSE06+D3(BJ)": 0.02}, {"member": "Si(111), with one CH₃ on each top Si atom", "note": "A cluster on top may be only metastable, and bindings can't be compared between metals here.", "r²SCAN+rVV10": 0.33, "PBEsol": 0.37, "rev-vdW-DF2": 0.15, "HSE06+D3(BJ)": 0.14}, {"member": "Si(111), with one H on each top Si atom", "note": "Its own record lists doubts.", "r²SCAN+rVV10": 0.34, "PBEsol": 0.36, "rev-vdW-DF2": 0.14, "HSE06+D3(BJ)": 0.1}, {"member": "Ta(110)", "r²SCAN+rVV10": 0.09, "RPBE": 0.02, "PBEsol": 0.1}, {"member": "Ti(0001)", "note": "Its own record lists doubts.", "PBEsol": 0.08, "r²SCAN+rVV10": 0.16, "RPBE": 0.04}, {"member": "TiN(111), with a full layer of F in the places of the next N", "r²SCAN+rVV10": 0.34, "RPBE": 0.1, "PBEsol": 0.38}, {"member": "TiN(111), with a full layer of NH in the places of the next N", "note": "Its own record lists doubts.", "r²SCAN+rVV10": 0.38, "RPBE": 0.12}, {"member": "TiN(111), with a full layer of O in the places of the next N", "note": "Its own record lists doubts.", "r²SCAN+rVV10": 0.83, "RPBE": 0.28, "PBEsol": 0.79}, {"member": "W(110)", "r²SCAN+rVV10": 0.2, "RPBE": 0.1, "PBEsol": 0.2}, {"member": "W(110), with half a layer of O in threefold hollows (2×1)", "note": "Its flat form's atoms differ in height by 1.0 Å, so that form isn't a level layer. Its own record lists doubts.", "r²SCAN+rVV10": 0.18, "RPBE": 0.14, "PBEsol": 0.13}, {"member": "a free monolayer of MoS₂, with one top S in 16 missing", "note": "The lone adatom sits in the cell's one vacancy, so a binding against lone adatoms or smaller clusters sets one cluster on one vacancy against parts that each have their own. It's far weaker than the binding of an atom that arrives over the perfect sheet, and a negative value doesn't mean that the atoms repel. Its flat form's atoms differ in height by 1.8 Å, so that form isn't a level layer. Its own record lists doubts.", "r²SCAN+rVV10": -0.14, "PBEsol": -0.13, "rev-vdW-DF2": 0.05, "HSE06+D3(BJ)": -0.48}, {"member": "bare AlN(10-10)", "r²SCAN+rVV10": 0.09, "PBEsol": 0.11, "HSE06+D3(BJ)": 0.03}, {"member": "bare GaAs(110)", "note": "Its flat form's atoms differ in height by 1.4 Å, so that form isn't a level layer. Its own record lists doubts.", "r²SCAN+rVV10": 0.02, "PBEsol": 0.01, "rev-vdW-DF2": 0.0, "HSE06+D3(BJ)": -0.01}, {"member": "bare GaN(10-10)", "r²SCAN+rVV10": 0.15, "PBEsol": 0.17, "rev-vdW-DF2": 0.07, "HSE06+D3(BJ)": 0.12}, {"member": "bare Ge(100), with buckled dimers (p(2×2))", "note": "Its own record lists doubts.", "r²SCAN+rVV10": 0.19, "rev-vdW-DF2": 0.09, "HSE06+D3(BJ)": 0.21}, {"member": "bare InP(110)", "note": "Its flat form's atoms differ in height by 1.2 Å, so that form isn't a level layer. Its own record lists doubts.", "r²SCAN+rVV10": 0.0, "PBEsol": 0.02, "rev-vdW-DF2": -0.02, "HSE06+D3(BJ)": -0.03}, {"member": "bare MgO(100)", "r²SCAN+rVV10": 0.32, "PBEsol": 0.36, "rev-vdW-DF2": 0.16}, {"member": "bare NiAl(110)", "note": "Its own record lists doubts.", "r²SCAN+rVV10": 0.08, "RPBE": 0.07}, {"member": "bare RuAl(110)", "note": "Its own record lists doubts.", "PBEsol": 0.07, "r²SCAN+rVV10": 0.12, "RPBE": 0.03}, {"member": "bare RuO₂(110)", "note": "Its own record lists doubts.", "PBEsol": 0.48, "r²SCAN+rVV10": 0.62, "RPBE": 0.34}, {"member": "bare Si(100), with buckled dimers (p(2×2))", "note": "Its own record lists doubts.", "r²SCAN+rVV10": 0.17, "PBEsol": 0.11, "rev-vdW-DF2": 0.04}, {"member": "bare TaC(100)", "r²SCAN+rVV10": 0.59, "RPBE": 0.31, "PBEsol": 0.56}, {"member": "bare TiC(100)", "r²SCAN+rVV10": 0.84, "RPBE": 0.37, "PBEsol": 0.83}, {"member": "bare TiN(100)", "note": "Its own record lists doubts.", "r²SCAN+rVV10": 0.54, "PBEsol": 0.52}, {"member": "bare TiN(111), ending in Ti", "note": "Its own record lists doubts.", "PBEsol": 0.17, "r²SCAN+rVV10": 0.18, "RPBE": 0.08}, {"member": "bare ZrN(100)", "note": "Its own record lists doubts.", "r²SCAN+rVV10": 0.29, "RPBE": 0.21, "PBEsol": 0.33}, {"member": "bare cubic TaN(100), distorted", "note": "Its own record lists doubts.", "PBEsol": 0.37, "r²SCAN+rVV10": 0.31, "RPBE": 0.24}, {"member": "bare monoclinic HfO₂(-111)", "r²SCAN+rVV10": 0.25, "PBEsol": 0.29, "rev-vdW-DF2": 0.14, "HSE06+D3(BJ)": 0.2}, {"member": "bare rutile TiO₂(110)", "note": "Its flat form's atoms differ in height by 0.8 Å, so that form isn't a level layer. Its own record lists doubts.", "r²SCAN+rVV10": 0.72, "PBEsol": 0.71, "rev-vdW-DF2": 0.39, "HSE06+D3(BJ)": 0.5}, {"member": "bare tetragonal W₂N(001), of the β-Mo₂N type", "note": "Its own record lists doubts.", "PBEsol": 0.02, "r²SCAN+rVV10": 0.06, "RPBE": 0.04}, {"member": "bare wurtzite ZnO(10-10)", "note": "Its flat form's atoms differ in height by 1.0 Å, so that form isn't a level layer.", "r²SCAN+rVV10": 0.07, "PBEsol": 0.15, "rev-vdW-DF2": -0.02, "HSE06+D3(BJ)": 0.01}, {"member": "bare α-Al₂O₃(0001)", "note": "Its flat form's atoms differ in height by 1.2 Å, so that form isn't a level layer. Its own record lists doubts.", "r²SCAN+rVV10": 0.48, "PBEsol": 0.46, "rev-vdW-DF2": 0.19, "HSE06+D3(BJ)": 0.41}, {"member": "bare β-Mo₂N(001)", "note": "Its own record lists doubts.", "PBEsol": 0.06, "r²SCAN+rVV10": 0.11, "RPBE": 0.09}, {"member": "bare β-Si₃N₄(0001)", "note": "In PBEsol and rev-vdW-DF2 a structure is from another search. Its own record lists doubts.", "r²SCAN+rVV10": 0.16, "PBEsol": 0.24, "rev-vdW-DF2": 0.14, "HSE06+D3(BJ)": 0.19}, {"member": "bare θ-TaN(0001), ending in Ta", "note": "Its own record lists doubts.", "PBEsol": 0.0, "r²SCAN+rVV10": -0.04, "RPBE": -0.05}, {"member": "graphene", "r²SCAN+rVV10": 0.32, "PBEsol": 0.37, "rev-vdW-DF2": 0.14}, {"member": "hydroxylated monoclinic HfO₂(-111), with 2.3 terminal OH and 2.3 bridging OH per nm²", "r²SCAN+rVV10": 0.2, "rev-vdW-DF2": 0.07, "HSE06+D3(BJ)": 0.14}, {"member": "hydroxylated α-Al₂O₃(0001), with 15.3 bridging OH per nm²", "note": "Its flat form's atoms differ in height by 0.9 Å, so that form isn't a level layer. Its own record lists doubts.", "r²SCAN+rVV10": 0.32, "PBEsol": 0.39, "rev-vdW-DF2": 0.14, "HSE06+D3(BJ)": 0.11}, {"member": "monolayer 1T-HfS₂", "note": "Its own record lists doubts.", "r²SCAN+rVV10": 0.59, "PBEsol": 0.56, "rev-vdW-DF2": 0.32, "HSE06+D3(BJ)": 0.32}, {"member": "monolayer 1T-PtSe₂", "note": "Its flat form's atoms differ in height by 1.2 Å, so that form isn't a level layer. Its own record lists doubts.", "r²SCAN+rVV10": 0.3, "rev-vdW-DF2": 0.17}, {"member": "monolayer 1T-SnS₂", "note": "Its flat form's atoms differ in height by 1.0 Å, so that form isn't a level layer. Its own record lists doubts.", "r²SCAN+rVV10": 0.45, "HSE06+D3(BJ)": 0.58}, {"member": "monolayer MoSe₂", "r²SCAN+rVV10": 0.32, "PBEsol": 0.32, "rev-vdW-DF2": 0.14, "HSE06+D3(BJ)": 0.07}, {"member": "monolayer MoS₂", "r²SCAN+rVV10": 0.32, "PBEsol": 0.34, "rev-vdW-DF2": 0.15, "HSE06+D3(BJ)": 0.08}, {"member": "monolayer MoTe₂", "r²SCAN+rVV10": 0.31, "PBEsol": 0.31, "rev-vdW-DF2": 0.15, "HSE06+D3(BJ)": 0.08}, {"member": "monolayer WSe₂", "r²SCAN+rVV10": 0.32, "PBEsol": 0.34, "rev-vdW-DF2": 0.15, "HSE06+D3(BJ)": 0.05}, {"member": "monolayer WS₂", "note": "Its own record lists doubts.", "r²SCAN+rVV10": 0.33, "PBEsol": 0.35, "rev-vdW-DF2": 0.15, "HSE06+D3(BJ)": 0.07}, {"member": "monolayer h-BN", "r²SCAN+rVV10": 0.32, "PBEsol": 0.37, "rev-vdW-DF2": 0.14, "HSE06+D3(BJ)": 0.13}, {"member": "α-cristobalite SiO₂(101) with 2.4 OSiMe₃ and 2.4 OH per nm²", "note": "In r²SCAN+rVV10 the lone adatom has sunk into the surface, while 3 of the 4 atoms of the cluster that the energies use lie over 1.5 Å higher. So its bindings against lone adatoms include the cost of bringing those up, and don't say how atoms bind when they meet on top of the surface. Its own record lists doubts.", "PBEsol": 0.35, "rev-vdW-DF2": 0.07, "HSE06+D3(BJ)": -0.04}, {"member": "α-cristobalite SiO₂(101) with 4.9 F per nm²", "note": "Its flat form's atoms differ in height by 1.6 Å, so that form isn't a level layer.", "r²SCAN+rVV10": 0.3, "PBEsol": 0.37, "rev-vdW-DF2": 0.12, "HSE06+D3(BJ)": 0.09}, {"member": "α-cristobalite SiO₂(101) with 4.9 single silanols per nm²", "note": "Its flat form's atoms differ in height by 1.2 Å, so that form isn't a level layer.", "r²SCAN+rVV10": 0.34, "PBEsol": 0.4, "rev-vdW-DF2": 0.13, "HSE06+D3(BJ)": 0.09}, {"member": "β-Si₃N₄(10-10) with 4.5 NH₂ and 4.5 NH per nm²", "note": "Its own record lists doubts.", "r²SCAN+rVV10": 0.45, "PBEsol": 0.49, "rev-vdW-DF2": 0.18, "HSE06+D3(BJ)": 0.17}, {"member": "θ-TaN(0001), with a full layer of NH in the places of the next N", "note": "Its own record lists doubts.", "PBEsol": 0.39, "RPBE": 0.11}]}, {"quantity": "energy per atom over the bulk metal, in eV", "methods_and_checks": ["Slab DFT in our DFT code, on the lowest flat and heaped clusters that a search with learned potentials and DFT found. Each semilocal method relaxed those, and any hybrid's or VASP's values are single points. A positive binding is a gain. One that breaks or much stretches a bond of the slab counts as reacted, and is used only where no other was found, or where most clusters react. A cluster is heaped if an atom sits on top of others, or stands over 1.2 Å above one and clearly further from the slab, so an upright one counts. Any other is called flat, and can be tilted, puckered or even three-dimensional. Either may be a saddle. This method missed our own marks against measurements. In r²SCAN+rVV10, dimers' binding on metals had a median error of 47% (0.09 eV; always guessing the measured median gives 34%), too strong in 6 of 14, with the right sign in 10 of 11 changes over 0.1 eV. Lone atoms' binding, nearly all on metals, had a median error of 26% (0.53 eV; always guessing the measured median gives 15%), too strong in 21 of 26, with the right sign in 48 of 62 changes over 0.1 eV. Whether the flat cluster of six is the lower gave the observed wetting in 50 of 59 pairs, and wrongly said 'wets' in 9 and 'does not wet' in 0, while guessing that metals alone are wetted gets 50. No nitride, silica or passivated face was among these. The search can miss a form's lowest cluster, and the slab, its mesh or a sheet's cell can be too small. A search of twice the effort from another seed, on 25 random pairs whose surface mostly stays intact, ended over 0.1 eV lower for 8 of 129 structures and as much higher for 1 (by at most 1.2 eV, or 11% of that one's binding against free atoms). It found 6 forms that the first hadn't, and missed 3. With a denser mesh (and a metal one layer thicker) or a wider sheet, the binding per atom of 12 clusters of four against free atoms moved by at most 0.09 eV (2%). Heaped less flat moved by at most 0.11 eV (10% of its mean size), but for one case whose new search missed the lowest heap, by 2.0 eV."], "members": [{"member": "4H-SiC(0001), with one H on each top Si atom", "note": "Its own record lists doubts.", "r²SCAN+rVV10": 1.25, "PBEsol": 1.16, "rev-vdW-DF2": 0.86}, {"member": "Ag(111)", "r²SCAN+rVV10": 0.4, "RPBE": 0.27, "PBEsol": 0.33}, {"member": "Al(111)", "r²SCAN+rVV10": 0.37, "RPBE": 0.13, "PBEsol": 0.3}, {"member": "Co(0001)", "note": "Its own record lists doubts.", "RPBE": -0.25, "r²SCAN+rVV10": -0.14}, {"member": "Cu(100)", "note": "Its own record lists doubts.", "r²SCAN+rVV10": -0.15, "RPBE": -0.16, "PBEsol": -0.16}, {"member": "Cu(111)", "note": "Its own record lists doubts.", "r²SCAN+rVV10": 0.1, "RPBE": 0.03, "PBEsol": 0.1}, {"member": "Ir(111)", "note": "Its own record lists doubts.", "r²SCAN+rVV10": -0.51, "RPBE": -0.49, "PBEsol": -0.45}, {"member": "Mo(110)", "r²SCAN+rVV10": -0.43, "RPBE": -0.5, "PBEsol": -0.43}, {"member": "Mo(110), with half a layer of O in threefold hollows (2×1)", "note": "Its flat form's atoms differ in height by 0.9 Å, so that form isn't a level layer. A reacted structure lies 0.6 eV lower in r²SCAN+rVV10. Its own record lists doubts.", "r²SCAN+rVV10": 0.39, "RPBE": 0.28, "PBEsol": 0.39}, {"member": "Rh(111)", "note": "Its own record lists doubts.", "PBEsol": -0.53, "r²SCAN+rVV10": -0.54, "RPBE": -0.55}, {"member": "Ru(0001)", "note": "Its own record lists doubts.", "r²SCAN+rVV10": -0.45, "RPBE": -0.5, "PBEsol": -0.45}, {"member": "Ru(0001), with a full layer of H in fcc hollows", "note": "Its own record lists doubts.", "r²SCAN+rVV10": 0.47, "RPBE": 0.46}, {"member": "Ru(0001), with a quarter layer of O in hcp hollows (2×2)", "note": "A reacted structure lies 0.9 eV lower in r²SCAN+rVV10. Its own record lists doubts.", "r²SCAN+rVV10": -0.02, "RPBE": -0.03, "PBEsol": -0.03}, {"member": "Si(100)-(2×1), with one H on each dimer atom", "note": "Its own record lists doubts.", "r²SCAN+rVV10": 1.21, "PBEsol": 1.0, "rev-vdW-DF2": 0.87}, {"member": "Si(111), with one CH₃ on each top Si atom", "note": "A cluster on top may be only metastable, and bindings can't be compared between metals here.", "r²SCAN+rVV10": 1.24, "PBEsol": 1.17, "rev-vdW-DF2": 0.86}, {"member": "Si(111), with one H on each top Si atom", "note": "Its own record lists doubts.", "r²SCAN+rVV10": 1.25, "PBEsol": 1.15, "rev-vdW-DF2": 0.86}, {"member": "Ta(110)", "r²SCAN+rVV10": -0.38, "RPBE": -0.46, "PBEsol": -0.31}, {"member": "Ti(0001)", "note": "Its own record lists doubts.", "PBEsol": -0.37, "r²SCAN+rVV10": -0.19, "RPBE": -0.49}, {"member": "TiN(111), with a full layer of F in the places of the next N", "r²SCAN+rVV10": 1.23, "RPBE": 0.62, "PBEsol": 1.18}, {"member": "TiN(111), with a full layer of NH in the places of the next N", "note": "Its own record lists doubts.", "r²SCAN+rVV10": 1.09, "RPBE": 0.62, "PBEsol": 1.03}, {"member": "TiN(111), with a full layer of O in the places of the next N", "note": "Its own record lists doubts.", "r²SCAN+rVV10": 0.69, "RPBE": 0.45, "PBEsol": 0.73}, {"member": "W(110)", "r²SCAN+rVV10": -0.48, "RPBE": -0.5, "PBEsol": -0.44}, {"member": "W(110), with half a layer of O in threefold hollows (2×1)", "note": "Its flat form's atoms differ in height by 1.0 Å, so that form isn't a level layer. Its own record lists doubts.", "r²SCAN+rVV10": 0.37, "RPBE": 0.24, "PBEsol": 0.38}, {"member": "a free monolayer of MoS₂, with one top S in 16 missing", "note": "Its flat form's atoms differ in height by 1.8 Å, so that form isn't a level layer. Its own record lists doubts.", "r²SCAN+rVV10": 0.73, "PBEsol": 0.75, "rev-vdW-DF2": 0.52}, {"member": "bare AlN(10-10)", "r²SCAN+rVV10": 0.52, "PBEsol": 0.51}, {"member": "bare GaAs(110)", "note": "Its flat form's atoms differ in height by 1.4 Å, so that form isn't a level layer. Its own record lists doubts.", "r²SCAN+rVV10": 0.64, "PBEsol": 0.6, "rev-vdW-DF2": 0.43}, {"member": "bare GaN(10-10)", "r²SCAN+rVV10": 0.34, "PBEsol": 0.39, "rev-vdW-DF2": 0.19}, {"member": "bare Ge(100), with buckled dimers (p(2×2))", "note": "Its own record lists doubts.", "r²SCAN+rVV10": 0.25, "PBEsol": 0.29, "rev-vdW-DF2": 0.15}, {"member": "bare InP(110)", "note": "Its flat form's atoms differ in height by 1.2 Å, so that form isn't a level layer. Its own record lists doubts.", "r²SCAN+rVV10": 0.58, "PBEsol": 0.56, "rev-vdW-DF2": 0.37}, {"member": "bare MgO(100)", "r²SCAN+rVV10": 1.07, "PBEsol": 1.03, "rev-vdW-DF2": 0.78}, {"member": "bare NiAl(110)", "note": "Its own record lists doubts.", "r²SCAN+rVV10": 0.09, "RPBE": 0.01}, {"member": "bare RuAl(110)", "note": "Its own record lists doubts.", "PBEsol": -0.43, "RPBE": -0.46}, {"member": "bare RuO₂(110)", "note": "Its own record lists doubts.", "PBEsol": -0.09, "r²SCAN+rVV10": -0.21, "RPBE": -0.1}, {"member": "bare Si(100), with buckled dimers (p(2×2))", "note": "Its own record lists doubts.", "r²SCAN+rVV10": 0.01, "PBEsol": 0.09, "rev-vdW-DF2": -0.01}, {"member": "bare TaC(100)", "r²SCAN+rVV10": 0.39, "RPBE": 0.34, "PBEsol": 0.37}, {"member": "bare TiC(100)", "r²SCAN+rVV10": 0.43, "RPBE": 0.33, "PBEsol": 0.37}, {"member": "bare TiN(100)", "note": "Its own record lists doubts.", "r²SCAN+rVV10": 0.73, "RPBE": 0.59, "PBEsol": 0.75}, {"member": "bare TiN(111), ending in Ti", "note": "Its own record lists doubts.", "PBEsol": -0.46, "r²SCAN+rVV10": -0.41, "RPBE": -0.55}, {"member": "bare ZrN(100)", "note": "Its own record lists doubts.", "r²SCAN+rVV10": 0.46, "RPBE": 0.4, "PBEsol": 0.55}, {"member": "bare cubic TaN(100), distorted", "note": "Its own record lists doubts.", "PBEsol": 0.52, "r²SCAN+rVV10": 0.57, "RPBE": 0.35}, {"member": "bare monoclinic HfO₂(-111)", "r²SCAN+rVV10": 0.9, "PBEsol": 0.92, "rev-vdW-DF2": 0.71}, {"member": "bare rutile TiO₂(110)", "note": "Its flat form's atoms differ in height by 0.8 Å, so that form isn't a level layer. Its own record lists doubts.", "r²SCAN+rVV10": 0.58, "PBEsol": 0.62}, {"member": "bare tetragonal W₂N(001), of the β-Mo₂N type", "note": "Its own record lists doubts.", "PBEsol": -0.45, "r²SCAN+rVV10": -0.48, "RPBE": -0.38}, {"member": "bare wurtzite ZnO(10-10)", "note": "Its flat form's atoms differ in height by 1.0 Å, so that form isn't a level layer.", "r²SCAN+rVV10": 0.53, "PBEsol": 0.52, "rev-vdW-DF2": 0.33}, {"member": "bare α-Al₂O₃(0001)", "note": "Its flat form's atoms differ in height by 1.2 Å, so that form isn't a level layer. Its own record lists doubts.", "r²SCAN+rVV10": 0.83, "PBEsol": 0.83, "rev-vdW-DF2": 0.61}, {"member": "bare β-Mo₂N(001)", "note": "Its own record lists doubts.", "RPBE": -0.17}, {"member": "bare β-Si₃N₄(0001)", "note": "In PBEsol and rev-vdW-DF2 a structure is from another search. Its own record lists doubts.", "r²SCAN+rVV10": -0.36, "PBEsol": -0.33, "rev-vdW-DF2": -0.43}, {"member": "bare θ-TaN(0001), ending in Ta", "note": "Its own record lists doubts.", "PBEsol": -0.49, "r²SCAN+rVV10": -0.53, "RPBE": -0.61}, {"member": "graphene", "r²SCAN+rVV10": 1.22, "PBEsol": 1.16, "rev-vdW-DF2": 0.84}, {"member": "hydroxylated monoclinic HfO₂(-111), with 2.3 terminal OH and 2.3 bridging OH per nm²", "r²SCAN+rVV10": 1.01, "PBEsol": 1.0, "rev-vdW-DF2": 0.75}, {"member": "hydroxylated α-Al₂O₃(0001), with 15.3 bridging OH per nm²", "note": "Its flat form's atoms differ in height by 0.9 Å, so that form isn't a level layer. Its own record lists doubts.", "r²SCAN+rVV10": 1.09, "PBEsol": 1.05, "rev-vdW-DF2": 0.79}, {"member": "monolayer 1T-HfS₂", "note": "Its own record lists doubts.", "r²SCAN+rVV10": 0.91, "PBEsol": 0.78, "rev-vdW-DF2": 0.62}, {"member": "monolayer 1T-PtSe₂", "note": "Its flat form's atoms differ in height by 1.2 Å, so that form isn't a level layer. Its own record lists doubts.", "r²SCAN+rVV10": 1.05, "PBEsol": 0.96, "rev-vdW-DF2": 0.74}, {"member": "monolayer 1T-SnS₂", "note": "Its flat form's atoms differ in height by 1.0 Å, so that form isn't a level layer. Its own record lists doubts.", "r²SCAN+rVV10": 0.79, "PBEsol": 0.66, "rev-vdW-DF2": 0.45}, {"member": "monolayer MoSe₂", "r²SCAN+rVV10": 1.17, "PBEsol": 1.08, "rev-vdW-DF2": 0.8}, {"member": "monolayer MoS₂", "r²SCAN+rVV10": 1.17, "PBEsol": 1.09, "rev-vdW-DF2": 0.79}, {"member": "monolayer MoTe₂", "r²SCAN+rVV10": 1.17, "PBEsol": 1.07, "rev-vdW-DF2": 0.8}, {"member": "monolayer WSe₂", "r²SCAN+rVV10": 1.19, "PBEsol": 1.11, "rev-vdW-DF2": 0.81}, {"member": "monolayer WS₂", "note": "Its own record lists doubts.", "r²SCAN+rVV10": 1.19, "PBEsol": 1.12, "rev-vdW-DF2": 0.81}, {"member": "monolayer h-BN", "r²SCAN+rVV10": 1.22, "PBEsol": 1.16, "rev-vdW-DF2": 0.84}, {"member": "α-cristobalite SiO₂(101) with 2.4 OSiMe₃ and 2.4 OH per nm²", "note": "Its own record lists doubts.", "r²SCAN+rVV10": 1.24, "PBEsol": 1.17, "rev-vdW-DF2": 0.86}, {"member": "α-cristobalite SiO₂(101) with 4.9 F per nm²", "note": "Its flat form's atoms differ in height by 1.6 Å, so that form isn't a level layer.", "r²SCAN+rVV10": 1.25, "PBEsol": 1.18, "rev-vdW-DF2": 0.87}, {"member": "α-cristobalite SiO₂(101) with 4.9 single silanols per nm²", "note": "Its flat form's atoms differ in height by 1.2 Å, so that form isn't a level layer.", "r²SCAN+rVV10": 1.19, "PBEsol": 1.12, "rev-vdW-DF2": 0.85}, {"member": "β-Si₃N₄(10-10) with 4.5 NH₂ and 4.5 NH per nm²", "note": "Its own record lists doubts.", "r²SCAN+rVV10": 1.0, "PBEsol": 0.98, "rev-vdW-DF2": 0.73}, {"member": "θ-TaN(0001), with a full layer of NH in the places of the next N", "note": "Its own record lists doubts.", "PBEsol": 1.06, "r²SCAN+rVV10": 1.06, "RPBE": 0.62}]}]}